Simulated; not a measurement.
{"reaction": "Al(N(CH3)2)3 + Si2H6 → Al(N(CH3)2)2(SiH3) + SiH3N(CH3)2", "what": "Silylation in the gas: N(CH3)2 on Al changes places with SiH3 on the Si of Si2H6.", "about": "One reaction of two uncharged molecules in the gas. The first is a precursor for atomic layer or chemical vapour deposition, a fragment of one or the product of its earlier exchanges, and the other a co-reactant, etchant, by-product or radical that it may meet. Such reactions run where doses overlap, and are only analogues of those on a surface. The reaction was listed by rule, so the same pair may react faster in another way, and its molecules may never have been made. Each is taken as a monomer, though some, such as BH3 and many of Al's, dimerise. Formulas show which atoms are joined, and no multiple bonds.", "method": {"program": "PySCF 2.15.1, in Gaussian basis sets with density fitting. Elements beyond Kr have scalar-relativistic core potentials, and lighter ones no relativity.", "search": "The learned potential OrbMol-v2 searched each molecule's shapes, conformers and spins. It sought the path from random guesses with the bonds half made, and by drawing the free molecules together, and followed each saddle down on both sides. Isomers of one complex are taken to interconvert freely.", "structures": "The lowest few forms of each molecule and the lowest path's saddles were relaxed in ωB97X-D3(BJ), in def2-TZVP with def2-SVP on C and H. So were that path's intermediates, and the reactants' complex and the deepest one where the potential binds them by over 34 kJ/mol, in one whole spin. That functional also gave the harmonic vibrations (by finite differences), the dipoles, the Mayer bond orders and the Hirshfeld charges, whose free atoms are spherical, spin-restricted Hartree–Fock ones.", "energies": "Single points on those structures in def2-TZVPD, with no counterpoise correction. ωB97M-V is the main method, and each molecule has the spin that is lowest in it. Open shells are unrestricted, and so is a singlet saddle, pair's complex or molecule with a partly filled d shell, where ωB97X-D3(BJ) finds that lower. Those states were tested for stability only in that functional, from which the others start. The d⁰ molecules of Cr, Ru and Os were tested too, unless a doubt says otherwise, but are taken as open shells only where all four functionals prefer that by 8 kJ/mol or more, since exact exchange favours it. Other singlet molecules are restricted and untested. r²SCAN has no exact exchange, and usually puts barriers too low. Spin–orbit coupling is left out, but for the levels of free O, OH and halogen atoms, which are from separate first-order PBE0 runs in our DFT code.", "thermal_terms": "Ideal gases at 1 bar, of rigid rotors with unscaled harmonic vibrations, each in one conformer. The entropy of modes under about 100 cm⁻¹ is damped by Grimme's formula. All the methods share these terms.", "rates": "Transition-state theory from the free reactants over each saddle, with Eckart's tunnelling. That is in series with their meeting, as hard spheres 5 Å across, and with the products' parting, by detailed balance with such a meeting (or for a single product, with its falling apart at kT/h). They're forward rates, in the limit of high pressure, with any complex in a steady state. An error of 10 kJ/mol changes one eightfold at 300 °C. The shared entropies' error can be tenfold too, and isn't in the spread."}, "known_errors": ["Against measurements on small molecules, ωB97M-V missed three of our five marks. Its reaction enthalpies are off by 7 kJ/mol on average (8%) in 27 cases with no transition metal, which passed, and by 20 (24%) in 14 with one, which missed. Its 16 rates of abstraction are off threefold on average, which passed. Its 12 other rates are off twentyfold, and their changes between like cases by 106%, which missed. The worst are its only two of transition metals: Ti(NMe2)4 with NH3 is ten million times too slow, for no known reason, and Fe(CO)4 with H2, which changes spin, 20,000 times too fast. Its 20 activation energies are off by 7 kJ/mol (42%), which missed. In that order CCSD(T), which lacks that Ti case, is off by 6%, 16%, elevenfold, eightfold and 21%. Four more cases have no calculated rate. Nearly all the rates are of silanes and germanes, and none is of Mo, W, Ru, Rh or Ir, nor of an exchange between centres, a silylation, an addition to an oxo or a transfer of O.", "In 47 random cases with a rate, most of them small, a separate search from other random starts gave one over ten times higher in 1 (2%), by 300,000 times, and over ten times lower in 2.", "DFT refines only the potential's lowest saddle for a stage, unless that fails. "], "molecules": {"Al(N(CH3)2)3": {"spin": "singlet", "reacting_bonds": ["Al–N 1.78 Å, order 1.11"], "charges_e": ["Al +0.58"], "dipole_D": 0.0, "symmetry_number": 6}, "Si2H6": {"spin": "singlet", "reacting_bonds": ["Si–Si 2.33 Å, order 0.95"], "charges_e": ["Si +0.20"], "dipole_D": 0.0, "symmetry_number": 6}, "Al(N(CH3)2)2(SiH3)": {"spin": "singlet", "reacting_bonds": ["Al–Si 2.43 Å, order 0.93"], "charges_e": ["Al +0.47"], "dipole_D": 1.63, "symmetry_number": 2}, "SiH3N(CH3)2": {"spin": "singlet", "reacting_bonds": ["Si–N 1.72 Å, order 1.11"], "charges_e": ["Si +0.34"], "dipole_D": 1.06, "symmetry_number": 1}}, "reaction_enthalpy_at_298_K_kJ_mol": {"ωB97M-V": 27.2, "PW6B95-D3(BJ)": 26.7, "PBE0-D3(BJ)": 24.6, "r²SCAN-D4": 29.7, "range": "5.1 kJ/mol, 19% of their mean size", "signs": "agree"}, "of_which_zero_point_kJ_mol": 1.8, "reaction_entropy_at_298_K_J_mol_K": 37.3, "ωB97M-V_reaction_free_energy_at_1_bar_kJ_mol": {"100 °C": 13.5, "200 °C": 10.3, "300 °C": 7.1, "400 °C": 4.1}, "paths": [{"whole_spin": "singlet", "tries": 208, "path": "The lowest found. A lower one may exist.", "stages": [{"saddle_between": "the reactants' complex and the products' complex, by descents on the potential, whose saddle is like this one", "imaginary_mode_cm-1": "154i", "enthalpy_over_the_free_reactants_at_298_K_kJ_mol": {"ωB97M-V": 50.3, "PW6B95-D3(BJ)": 39.9, "PBE0-D3(BJ)": 36.4, "r²SCAN-D4": 42.9, "range": "13.9 kJ/mol, 33% of their mean size", "signs": "agree"}, "of_which_zero_point_kJ_mol": 9.8, "entropy_at_298_K_J_mol_K": -180.9, "parting": ["Al–N 1.91 Å, order 0.68", "Si–Si 2.56 Å, order 0.62"], "forming": ["Al–Si 2.63 Å, order 0.45", "Si–N 1.96 Å, order 0.60"], "other_bonds_between_the_two": ["Al–Si 2.74 Å, order 0.23"], "charge_on_the_first_reactants_atoms_e": 0.09, "structure_Å": "Al 0.00 0.00 0.00; C 1.08 -2.20 1.36; H 1.36 -2.18 2.43; H 1.63 -3.03 0.88; H 0.00 -2.43 1.30; N 1.35 -0.93 0.71; C 2.76 -0.58 0.80; H 2.95 0.42 0.40; H 3.10 -0.59 1.85; H 3.40 -1.29 0.24; C -1.74 -0.15 2.18; H -2.46 0.64 2.45; H -2.08 -1.09 2.66; H -0.77 0.11 2.64; N -1.60 -0.30 0.74; C -2.83 -0.72 0.11; H -3.61 0.06 0.13; H -3.25 -1.61 0.61; H -2.66 -1.00 -0.94; C -1.27 1.09 -2.29; H -2.19 0.50 -2.29; H -1.40 1.93 -1.58; H -1.11 1.52 -3.30; N -0.11 0.28 -1.89; C 0.09 -0.85 -2.80; H 0.92 -1.47 -2.44; H 0.33 -0.49 -3.82; H -0.82 -1.47 -2.86; Si 0.76 2.49 0.41; H -0.32 2.36 1.45; H 2.05 2.65 1.12; H 0.42 3.74 -0.33; Si 1.46 1.44 -1.82; H 1.06 2.11 -3.09; H 2.39 0.29 -1.98; H 2.45 2.49 -1.33"}], "lowest_complexes_found": [{"what": "the products' complex", "enthalpy_over_the_free_reactants_at_298_K_kJ_mol": {"ωB97M-V": -64.6, "PW6B95-D3(BJ)": -64.0, "PBE0-D3(BJ)": -67.6, "r²SCAN-D4": -57.6, "range": "10.0 kJ/mol, 16% of their mean size", "signs": "agree"}, "entropy_at_298_K_J_mol_K": -173.6, "parting": ["Al–N 1.99 Å, order 0.58", "Si–Si 4.21 Å, order 0.00"], "forming": ["Al–Si 2.44 Å, order 0.98", "Si–N 1.85 Å, order 0.78"], "other_bonds_between_the_two": ["N–Si 2.28 Å, order 0.36"], "charge_on_the_first_reactants_atoms_e": 0.18}]}], "rates": {"°C": [100, 200, 300, 400], "log10_rate_constant_cm3_per_molecule_and_s": {"ωB97M-V": [-22.9, -21.3, -20.2, -19.4], "PW6B95-D3(BJ)": [-21.5, -20.2, -19.3, -18.6], "PBE0-D3(BJ)": [-21.0, -19.8, -18.9, -18.3], "r²SCAN-D4": [-21.9, -20.5, -19.5, -18.8], "range": [1.9, 1.5, 1.3, 1.1]}, "ωB97M-V_log10_chance_per_collision": [-13.5, -11.9, -10.8, -10.1], "ωB97M-V_limited_at_300_°C_by": "a saddle", "ωB97M-V_tunnelling_factor_at_the_highest_saddle": [1.0, 1.0, 1.0, 1.0]}, "run_times": ["search over shapes, conformers and spins, with the learned potential OrbMol-v2 (28 atoms): 123 s on 16 vCPUs (AMD EPYC).", "ωB97X-D3(BJ) relaxations and vibrations, and single points in four functionals, in PySCF (28 atoms): 1,302 s on 16 vCPUs (AMD EPYC).", "search over shapes, conformers and spins, with the learned potential OrbMol-v2, 3 runs (8 to 23 atoms): 16 to 77 s each on 4 vCPUs (AMD EPYC, Intel Xeon).", "ωB97X-D3(BJ) relaxations and vibrations, and single points in four functionals, in PySCF, 2 runs (8 to 13 atoms): 60 to 245 s each on 4 vCPUs (AMD EPYC).", "ωB97X-D3(BJ) relaxations and vibrations, and single points in four functionals, in PySCF (23 atoms): 1,782 s on 8 vCPUs (Intel Xeon).", "search for a reaction's path, with the learned potential OrbMol-v2, 2 runs (36 atoms): 3,236 to 3,617 s each on 16 vCPUs (AMD EPYC).", "ωB97X-D3(BJ) saddle search and vibrations, and single points in four functionals, in PySCF (36 atoms): 5,206 s on 16 vCPUs (AMD EPYC).", "ωB97X-D3(BJ) relaxation of a complex, its vibrations, and single points in four functionals, in PySCF (36 atoms): 8,337 s on 16 vCPUs (AMD EPYC)."]}